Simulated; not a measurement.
{"formula": "Fr2HgF5", "space_group": "P4/mmm", "property": "effective masses", "method": {"name": "r²SCAN without spin–orbit coupling or phonons, as the bare bands' conductivity masses, averaged over each edge's carriers at 300 K", "program": "The DFT code and BoltzTraP2 26.3.1", "known_error": "We have no test on magnets or on bands as narrow as its electrons', whose masses depend strongly on the functional, and whose real carriers often hop as small polarons."}, "notes": ["A carrier's mass is the harmonic mean over directions.", "The distance to the next band is the least at one k-point, among the states within 0.1 eV of the edge.", "The moments are held in their order, which a real crystal may have lost at 300 K. Another order, even of nearly the same energy, can halve or double a heavy mass.", "Values are capped at 50 mₑ. A heavier mass is only rough, and the interpolation's noise can make it far too light.", "The remaining notes are on the crystal's structure and ground state.", "Nearly all the compounds of Fr from which the hull is built are copies of like elements' compounds, so a missing competing phase is likelier than usual.", "r²SCAN can choose the wrong magnetic order, or give one to a crystal that really has none."], "caution": "Some of these results are doubtful; see the notes after them.", "structure": {"cell": {"a": 6.494, "c": 4.689}, "sites": [["Fr", "2e", 0, 0.5, 0.5], ["Hg", "1a", 0, 0, 0], ["F", "1b", 0, 0, 0.5], ["F", "4j", 0.2278, 0.2278, 0]], "relaxed_in": "r²SCAN", "starting_structure": "a guess, made by putting other elements into another crystal's structure, with its cell estimated from like compounds, by learned potentials and a fit to DFT's volumes"}, "values": {"electron_mass_mₑ": "over 50", "electron_masses_by_direction_mₑ": {"in the ab plane": "over 50", "along c": "over 50"}, "electron_density_of_states_mass_mₑ": 22, "effective_density_of_conduction_states_at_300_K_per_cm3": 2.6e+21, "distance_to_the_next_conduction_band_of_its_spin_eV": 3.38, "hole_mass_mₑ": 1.4, "hole_masses_by_direction_mₑ": {"in the ab plane": "over 50", "along c": 0.47}, "hole_density_of_states_mass_mₑ": 5.7, "effective_density_of_valence_states_at_300_K_per_cm3": 3.4e+20, "distance_to_the_next_valence_band_of_its_spin_eV": 0.5}, "ground_state": {"method": "r²SCAN", "program": "dft", "energy_above_hull_meV_per_atom": 0, "magnetic_order": "antiferromagnetic"}, "notes_on_the_results": {"notes": ["Electrons: 180 mₑ in the ab plane and 360 along c, with a harmonic mean of 210. Their density-of-states mass, with all bands and valleys, is 22.3 mₑ. At the edge's own wavevector, the next band of its spin lies 3.38 eV higher. Among the states within 0.1 eV of the edge, that vertical distance is no smaller.", "Holes: 59 mₑ in the ab plane and 0.47 along c, with a harmonic mean of 1.40. Their density-of-states mass, with all bands and valleys, is 5.71 mₑ. At the edge's own wavevector, the next band of its spin lies 0.65 eV lower. Among the states within 0.1 eV of the edge, that vertical distance falls to about 0.50 eV.", "The gap of these bands, 0.47 eV, is well under HSE06's, 1.64, so their edges may be other states than the real ones, or have other shapes.", "The magnetic cell is twice as large as the crystal's primitive cell. That folds the bands, so the next band can be the same one, brought from another wavevector.", "The remaining notes are on the crystal's structure and ground state.", "In r²SCAN, a gap as narrow as this crystal's is often half the real one, or less."]}, "run_times": {"this_property": ["r²SCAN single point with band energies, 6 runs (16 atoms, 96 k-points, spin-polarised): from 18 s (bands at 18 k-points) to 2.8 min (bands at 320 k-points) on 16 vCPUs, summing to 8.4 min.", "BoltzTraP2, band interpolation and Boltzmann transport (16 atoms, 4 bands, 597 irreducible k-points): 7 s on 4 vCPUs (Intel Xeon).", "Together these used 2.2 vCPU-hours."]}}